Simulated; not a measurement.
{"subject": "Segregation of Te to the Σ3 (111)[1-10] symmetric tilt boundary of Cu (fcc)", "series": ["Guests at the Σ3 (111)[1-10] symmetric tilt boundary of Cu (fcc), in which the guest changes", "Te at the grain boundaries of Cu (fcc), in which the boundary changes", "Te at the Σ3 (111)[1-10] symmetric tilt boundary of fcc metals, in which the host changes"], "method": "Plane-wave PAW r²SCAN, at a cutoff of 450 eV, with no spin–orbit coupling, zero-point energy or entropy. The periodic cell has 144 sites and one guest for every 0.66 nm² of the boundary, 8.8 Å from its images. Its size is fixed, and its second boundary, whose atoms are held, is 12.4 Å away. The learned potential PET-MAD proposed forms at the boundary from 15 starts. r²SCAN relaxed 2 of those forms, mostly the likeliest to be lowest. The perfect crystal, in a cell of 108 sites, was searched likewise. The starts had the guest both on sites and in holes, and an atom that it replaces goes to the perfect crystal. A guest beside a vacancy wasn't tried, and a large one may lie lower there. Relaxations ran to 0.015 eV/Å, looser than the program's default, on 6 k-points with a Gaussian smearing of 0.25 eV. Each energy is a single point on 35 k-points, at a smearing of 0.15 eV, with a search for lower electronic states, extrapolated to no smearing. In those the program solves a few k-points and interpolates to the rest, which isn't its default, and the search's trials take a coarser mesh. The other cells' meshes are about as dense. The other methods are such single points on r²SCAN's lowest structures, scaled to their own volume of Cu: PBEsol (360 eV, lengths × 0.9964) and RPBE (360 eV, lengths × 1.0269). Neighbours are an element's atoms up to 1.25 times as far as its nearest. A segregation energy is a form's energy less that of the guest's lowest form in the perfect crystal, so a negative one means that the boundary binds it. Whether the guest would dissolve or precipitate isn't tested.", "known_errors": "In our tests on 14 cases in metals, twice the area moved the lowest segregation energy by 0.04 eV on average (6% of the mean size, and at most 0.20 eV), and the change in the work of separation by 0.05 eV on average (5% of the mean size, and at most 0.39 eV). Harder searches on other potentials found a form over 0.05 eV lower, in the bulk or at the boundary, in none of 40 random cases, and on the faces in 1 of 40.", "lab_check": "This sort missed its lab check, of segregation energies in metals. Differences between guests' enthalpies in one metal were off by 0.43 eV, or 139% of their measured size. The median of three of our higher-energy boundaries stood for a polycrystal. Ours is the lowest site's energy at 0 K, while a measurement is made hot, and averages over many sites.", "clean_boundary": {"method": "r²SCAN", "crystal": "fcc", "sigma": 3, "disorientation_deg": 60.0, "energy_J_m2": 0.024, "excess_volume_A": -0.0, "work_of_separation_J_m2": 3.15, "roomiest_hole_radius_A": 1.79, "roomiest_hole_radius_in_the_bulk_A": 1.79, "repeat_in_coincidence_cells": 1, "found_by": "A search of 3,379 trials on interatomic potentials, ranked by the learned PET-MAD, varied the grains' slide, the boundary's number of atoms and its repeat, at the crystal's composition. r²SCAN relaxed the lowest candidates, and this is the lowest of those that ended soundly, or the simplest that ties with it."}, "in_the_perfect_crystal": [{"form": "in place of Cu", "r²SCAN": {"site_without_the_guest": {"neighbours": "12 Cu at a mean 2.53 Å", "Voronoi_volume_A3": 11.4}, "guest_to_neighbours_A": {"Cu": [2.64, 2.64, 2.64, 2.64, 2.64, 2.64, 2.64, 2.64, 2.64, 2.64, 2.64, 2.64]}, "guest_Voronoi_volume_A3": 13.0, "largest_move_of_the_host_A": 0.11, "guest_Bader_charge_e": -0.15}}], "at_the_boundary": [{"form": "in place of Cu, on the plane", "such_places_per_nm2": 18.06, "r²SCAN": {"site_without_the_guest": {"neighbours": "12 Cu at a mean 2.53 Å", "Voronoi_volume_A3": 11.4}, "guest_to_neighbours_A": {"Cu": [2.62, 2.62, 2.62, 2.62, 2.62, 2.62, 2.65, 2.65, 2.65, 2.65, 2.65, 2.65]}, "guest_Voronoi_volume_A3": 12.9, "largest_move_of_the_host_A": 0.13, "guest_Bader_charge_e": -0.15, "segregation_energy_eV": 0.02}}, {"form": "in place of Cu, 2.1 Å from the plane", "such_places_per_nm2": 36.13, "r²SCAN": {"site_without_the_guest": {"neighbours": "12 Cu at a mean 2.53 Å", "Voronoi_volume_A3": 11.4}, "guest_to_neighbours_A": {"Cu": [2.62, 2.62, 2.62, 2.62, 2.62, 2.62, 2.64, 2.64, 2.64, 2.65, 2.65, 2.65]}, "guest_Voronoi_volume_A3": 12.9, "largest_move_of_the_host_A": 0.14, "guest_Bader_charge_e": -0.15, "segregation_energy_eV": 0.02}}], "lowest_form": {"segregation_energy_eV": {"r²SCAN": 0.02, "PBEsol": 0.01, "RPBE": 0.01}, "agreement": "In r²SCAN, PBEsol and RPBE the value is within 0.05 eV of zero."}, "cohesion": {"method": "The cell is parted at the weakest cut that was found for the clean boundary (others may be as weak) by 13 Å of vacuum, with a dipole correction, and relaxed. The change in the work of separation is the guest's energy on the faces less that in its lowest form at the boundary (Rice and Wang's measure), so a positive one strengthens it and a negative one embrittles it. This is ideal brittle parting, with no plasticity, and it matters only as far as the guest gathers there. r²SCAN relaxed 3 of the potential's forms on the faces.", "lab_check": "This sort passed its lab check, of the sign of a guest's effect on cohesion in metals. Most of those measurements are loose, and the size of the change is unchecked.", "with_the_guest_in_its_lowest_form_on_or_just_under_either_face": {"form": "added, 2.0 Å beyond the outermost plane of a face", "r²SCAN": {"guest_to_neighbours_A": {"Cu": [2.52, 2.52, 2.52]}, "largest_move_of_the_host_A": 0.09, "guest_Bader_charge_e": -0.25, "change_in_work_function_eV": 0.03, "segregation_energy_eV": -2.78}, "change_in_work_of_separation_eV_per_guest": {"r²SCAN": -2.8, "PBEsol": -2.4, "RPBE": -2.28}, "at_this_coverage": {"r²SCAN": {"J_m2": -0.68, "percent_of_the_clean_work": -21.4}}, "agreement": "The methods agree on the sign. In r²SCAN, PBEsol and RPBE it lowers the work of separation of the boundary. They span 0.52 eV, or 19% of the largest."}, "with_the_guest_left_where_that_cut_finds_it": {"form": "in place of Cu, 1.1 Å beyond the outermost plane of a face", "r²SCAN": {"site_without_the_guest": {"neighbours": "9 Cu at a mean 2.52 Å"}, "guest_off_that_site_A": 1.09, "guest_to_neighbours_A": {"Cu": [2.74, 2.74, 2.74, 2.74, 2.74, 2.74]}, "largest_move_of_the_host_A": 0.03, "guest_Bader_charge_e": -0.31, "change_in_work_function_eV": -0.14, "segregation_energy_eV": -2.68}, "change_in_work_of_separation_eV_per_guest": {"r²SCAN": -2.7, "PBEsol": -2.38, "RPBE": -2.15}, "at_this_coverage": {"r²SCAN": {"J_m2": -0.65, "percent_of_the_clean_work": -20.7}}, "agreement": "The methods agree on the sign. In r²SCAN, PBEsol and RPBE it lowers the work of this parting, which isn't the easiest. They span 0.55 eV, or 20% of the largest."}}, "structure": {"about": "The lowest form at the boundary, relaxed in r²SCAN, in Å, from the guest outwards. The boundary is normal to z.", "cell": [[7.585, -4.379, 0.0], [7.585, 4.379, 0.0], [0.0, 0.0, 24.772]], "atoms": "Te 0.00 0.00 0.00; Cu -1.30 -2.27 0.00; Cu 1.32 2.26 0.00; Cu 1.30 -2.27 0.00; Cu 2.62 0.01 0.00; Cu -1.32 2.26 0.00; Cu -2.62 0.01 0.00; Cu -1.31 0.76 -2.17; Cu -1.31 0.76 2.17; Cu 1.31 0.76 -2.17; Cu 0.00 -1.52 -2.17; Cu 0.00 -1.52 2.17; Cu 1.32 0.75 2.17; Cu -2.53 -1.46 -2.09; Cu 0.00 2.93 -2.09; Cu -2.53 -1.46 2.10; Cu 0.00 2.93 2.10; Cu 2.54 -1.46 -2.10; Cu 2.54 -1.47 2.10; Cu 3.79 -2.19 0.00; Cu -3.79 -2.19 0.00; Cu 0.00 4.37 0.00; Cu -3.80 0.74 -2.09; Cu -3.80 0.74 2.09; Cu 3.81 0.74 -2.09; Cu 3.81 0.74 2.09; Cu -1.26 -0.73 -4.18; Cu 0.01 1.46 -4.18; Cu -1.26 -0.74 4.18; Cu 0.01 1.46 4.18; Cu 1.27 -0.73 -4.18; Cu 1.27 -0.74 4.18; Cu 5.06 0.00 0.00; Cu -5.06 0.00 0.00; Cu -2.54 1.47 -4.17; Cu -2.54 1.47 4.18; Cu 2.55 1.47 -4.17; Cu 0.01 -2.94 -4.17; Cu 0.01 -2.94 4.17; Cu 2.55 1.47 4.17; Cu -5.04 -1.45 -2.09; Cu -5.04 -1.45 2.09; Cu 5.05 -1.45 -2.09; Cu 5.05 -1.45 2.09; Cu -3.78 -0.73 -4.15; Cu -1.26 3.64 -4.15; Cu -2.51 -2.92 -4.15; Cu -3.78 -0.73 4.16; Cu 1.27 3.64 -4.15; Cu -1.26 3.64 4.16; Cu -2.51 -2.92 4.16; Cu 1.27 3.64 4.16; Cu 3.79 -0.73 -4.15; Cu 3.79 -0.73 4.16; Cu 0.01 -0.01 -6.23; Cu 0.01 -0.01 6.23; Cu -6.32 0.71 -2.09; Cu -6.32 0.71 2.09; Cu 6.32 0.71 -2.09; Cu 6.32 0.71 2.09; Cu -5.06 1.46 -4.15; Cu -5.06 1.46 4.16; Cu -2.52 0.00 -6.22; Cu -1.26 2.18 -6.22; Cu -2.52 0.00 6.22; Cu -1.25 2.18 6.22; Cu -1.25 -2.20 -6.22; Cu 1.28 2.18 -6.22; Cu -1.25 -2.20 6.22; Cu 1.28 2.18 6.22; Cu 1.27 -2.20 -6.22; Cu 2.54 0.00 -6.22; Cu 1.27 -2.20 6.22; Cu 2.54 0.00 6.22; Cu -3.77 -2.19 -6.21; Cu 0.01 4.37 -6.21; Cu -3.78 -2.19 6.22; Cu 0.01 4.37 6.22; Cu -3.79 2.19 -6.21; Cu -3.79 2.19 6.22; Cu -5.05 -0.01 -6.21; Cu -5.05 -0.01 6.21; Cu 5.07 -0.01 -6.21; Cu 5.07 -0.01 6.21; Cu -1.25 0.72 -8.28; Cu -1.25 0.72 8.28; Cu 0.02 -1.47 -8.28; Cu 1.28 0.72 -8.28; Cu 0.01 -1.47 8.28; Cu 1.28 0.72 8.28; Cu -2.51 -1.47 -8.27; Cu 0.02 2.91 -8.27; Cu -2.51 -1.47 8.28; Cu 0.02 2.91 8.28; Cu 2.54 -1.47 -8.27; Cu 2.54 -1.47 8.28; Cu -3.78 0.72 -8.27; Cu -2.52 2.91 -8.27; Cu -3.78 0.72 8.27; Cu -2.52 2.91 8.27; Cu 3.81 0.72 -8.27; Cu 3.81 0.72 8.27; Cu -5.04 -1.47 -8.27; Cu -5.04 -1.47 8.27; Cu -6.31 0.72 -8.27; Cu -6.31 0.72 8.27; Cu 0.02 1.45 -10.33; Cu -1.24 -0.74 -10.33; Cu -1.24 -0.74 10.33; Cu 0.02 1.45 10.33; Cu 1.28 -0.74 -10.33; Cu 1.28 -0.74 10.33; Cu 6.34 0.72 -8.27; Cu 6.34 0.72 8.27; Cu -2.51 1.45 -10.33; Cu -2.51 1.45 10.33; Cu 0.02 -2.93 -10.33; Cu 2.55 1.45 -10.33; Cu 0.02 -2.93 10.33; Cu 2.55 1.45 10.33; Cu -3.77 -0.74 -10.33; Cu -1.24 3.64 -10.33; Cu -3.77 -0.74 10.33; Cu -1.24 3.64 10.33; Cu -2.51 -2.93 -10.33; Cu 1.29 3.64 -10.33; Cu -2.51 -2.93 10.33; Cu 1.28 3.64 10.33; Cu 3.81 -0.74 -10.33; Cu 3.81 -0.74 10.33; Cu -5.04 1.45 -10.33; Cu -5.04 1.45 10.33; Cu 0.03 -0.02 -12.38; Cu -1.24 2.17 -12.38; Cu -2.50 -0.02 -12.38; Cu 1.29 2.17 -12.38; Cu -1.24 -2.20 -12.38; Cu 1.29 -2.20 -12.38; Cu 2.55 -0.02 -12.38; Cu -3.77 2.17 -12.38; Cu -3.77 -2.20 -12.38; Cu 0.03 4.36 -12.38; Cu -5.03 -0.02 -12.38; Cu 5.08 -0.02 -12.38"}, "run_times": ["relaxations with the learned potential PET-MAD, which propose the guest's sites, 3 runs (108 to 144 atoms): 101 to 263 s each on 16 vCPUs (AMD EPYC).", "r²SCAN relaxation, 8 runs (108 to 144 atoms): 95 to 300 s each on 8 vCPUs (AMD EPYC, Intel Xeon).", "r²SCAN single point, with a search for lower electronic states, in the DFT code, 5 runs (108 to 144 atoms): 354 to 921 s each on 16 vCPUs (AMD EPYC, Intel Xeon).", "r²SCAN single point, with a search for lower electronic states, in the DFT code (108 atoms): 32 s on one H200.", "PBEsol stresses of the perfect crystal, for its lattice, in the DFT code (1 atoms): 4 s on 16 vCPUs (AMD EPYC).", "PBEsol single point, with a search for lower electronic states, in the DFT code, 2 runs (108 atoms): 319 to 409 s each on 8 vCPUs (AMD EPYC).", "RPBE stresses of the perfect crystal, for its lattice, in the DFT code (1 atoms): 5 s on 16 vCPUs (AMD EPYC).", "RPBE single point, with a search for lower electronic states, in the DFT code, 2 runs (108 atoms): 379 to 466 s each on 8 vCPUs (AMD EPYC).", "PBEsol single point, with a search for lower electronic states, in the DFT code, 2 runs (144 atoms): 351 to 601 s each on 16 vCPUs (AMD EPYC, Intel Xeon 6975P-C).", "RPBE single point, with a search for lower electronic states, in the DFT code, 2 runs (144 atoms): 362 to 456 s each on 16 vCPUs (AMD EPYC).", "r²SCAN relaxation, 4 runs (144 to 145 atoms): 144 to 284 s each on 16 vCPUs (AMD EPYC, Intel Xeon).", "r²SCAN relaxation (144 atoms): 19 s on one H100.", "r²SCAN single point, with a search for lower electronic states, in the DFT code, 3 runs (144 to 145 atoms): 67 to 76 s each on one H100.", "PBEsol single point, with a search for lower electronic states, in the DFT code, 2 runs (144 to 145 atoms): 38 to 43 s each on one H100.", "PBEsol single point, with a search for lower electronic states, in the DFT code (144 atoms): 35 s on one H200.", "RPBE single point, with a search for lower electronic states, in the DFT code, 2 runs (144 to 145 atoms): 34 to 40 s each on one H100.", "RPBE single point, with a search for lower electronic states, in the DFT code (144 atoms): 42 s on one H200."]}